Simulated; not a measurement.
{"material": "amorphous Si₉₀Sr₁₀ oxynitride with 17% N", "family": "silicate, aluminate and oxynitride glasses", "design": {"Al": 0, "Mg": 0, "Sr": 10, "La": 0, "Y": 0, "Sc": 0, "Ta": 0, "Ti": 0, "nitrogen": 17}, "nominal_atomic_percent": {"Si": 32.71, "Sr": 3.63, "O": 52.83, "N": 10.82}, "method": "One small cell of this glass, which a learned potential quenched from the melt. r²SCAN in the DFT code relaxed the atoms without spin, in a cell whose volume the potential had set, and HSE06 was run on the result. A gap lies between a cell's highest filled and lowest empty levels at Γ, so tail and defect states count. The formation energy is from the elements' crystals and O₂ and N₂ molecules, with no correction. The quench is many orders of magnitude faster than any real melt's, and the glass has no hydrogen or pores, so a deposited film may be denser or lighter. This composition may crystallise, unmix or lose nitrogen when it is really melted.", "check_against_measurements": "None of these values has been checked against measurements.", "atoms_in_the_cell": {"N": 8, "O": 41, "Si": 25, "Sr": 3}, "shows_crystalline_order": false, "formation_energy_ev_per_atom": -2.634, "r2scan_gap_ev": 3.707, "hse06_gap_ev": 4.515, "relaxation": {"converged": true, "steps": 10, "energy_change_ev": -0.198, "largest_force_left_ev_per_angstrom": 0.043}, "structure_from_the_learned_potential": {"cubic_cell_side_angstrom": 10.278, "positions_angstrom": {"N": [[5.022, 5.189, 6.965], [10.231, 4.194, 5.203], [9.556, 2.33, 3.274], [7.677, 5.372, 5.603], [2.896, 10.183, 4.758], [0.758, 9.288, 6.2], [0.226, 0.122, 8.654], [7.012, 9.224, 4.378]], "O": [[2.368, 5.674, 7.413], [0.854, 7.653, 8.415], [1.196, 5.246, 9.574], [5.974, 7.454, 6.003], [0.191, 1.446, 0.823], [1.682, 7.966, 3.974], [3.292, 1.022, 9.922], [0.987, 1.693, 5.32], [0.002, 6.4, 1.285], [7.206, 6.374, 8.095], [8.363, 7.864, 2.31], [4.678, 10.248, 7.961], [5.749, 0.826, 0.557], [4.229, 2.099, 3.842], [2.424, 0.987, 7.291], [4.482, 8.223, 3.818], [6.902, 2.157, 3.862], [8.343, 7.345, 10.066], [6.533, 8.801, 8.7], [9.691, 9.351, 3.884], [7.492, 2.541, 1.343], [7.808, 4.496, 2.889], [3.736, 0.113, 2.16], [1.887, 1.743, 2.819], [4.398, 8.967, 0.021], [10.076, 9.09, 0.753], [3.318, 7.473, 5.909], [9.886, 5.552, 7.438], [6.398, 6.634, 3.509], [8.283, 0.66, 9.936], [9.153, 4.331, 10.217], [7.852, 0.103, 2.126], [5.557, 4.339, 4.166], [4.185, 2.716, 8.189], [5.589, 2.516, 6.098], [8.813, 8.519, 7.61], [8.799, 1.968, 6.033], [4.267, 7.445, 8.26], [9.837, 6.994, 5.233], [6.732, 3.507, 8.311], [0.898, 3.86, 1.582]], "Si": [[7.791, 7.793, 8.62], [0.991, 6.051, 8.181], [3.153, 0.959, 3.418], [4.257, 0.181, 0.661], [3.756, 6.423, 7.07], [6.502, 6.046, 6.653], [6.931, 5.232, 4.055], [0.212, 4.931, 0.565], [9.466, 5.483, 5.789], [3.608, 1.208, 8.331], [0.318, 8.356, 4.805], [4.903, 8.819, 8.772], [5.523, 2.762, 4.486], [0.15, 9.014, 7.784], [3.107, 8.453, 4.62], [1.728, 0.422, 5.935], [8.013, 2.852, 2.874], [5.395, 3.518, 7.434], [0.573, 2.346, 2.13], [8.193, 9.223, 3.228], [9.34, 7.69, 1.06], [9.922, 2.59, 5.022], [7.298, 0.968, 0.912], [5.983, 7.944, 4.398], [9.919, 0.216, 10.178]], "Sr": [[7.155, 0.289, 6.428], [9.28, 2.857, 8.254], [6.957, 4.831, 0.071]]}}, "structure_relaxed_by_dft": {"cubic_cell_side_angstrom": 10.278, "positions_angstrom": {"N": [[4.978, 5.202, 6.96], [10.111, 4.034, 5.547], [9.603, 2.37, 3.293], [7.648, 5.381, 5.624], [2.904, 10.149, 4.729], [0.767, 9.265, 6.191], [0.204, 0.196, 8.636], [6.922, 9.227, 4.298]], "O": [[2.329, 5.726, 7.43], [0.896, 7.744, 8.472], [1.2, 5.316, 9.61], [5.939, 7.454, 5.956], [0.197, 1.447, 0.835], [1.654, 7.93, 3.972], [3.32, 0.998, 9.915], [1.037, 1.662, 5.277], [10.201, 6.385, 1.305], [7.164, 6.39, 8.075], [8.302, 7.919, 2.244], [4.675, 10.222, 7.963], [5.775, 0.859, 0.605], [4.262, 2.072, 3.85], [2.447, 0.958, 7.269], [4.42, 8.113, 3.773], [6.924, 2.206, 3.88], [8.342, 7.327, 10.034], [6.553, 8.802, 8.681], [9.639, 9.296, 3.924], [7.527, 2.576, 1.361], [7.866, 4.506, 2.939], [3.771, 0.105, 2.159], [1.936, 1.769, 2.78], [4.464, 8.972, 0.042], [10.074, 9.091, 0.709], [3.296, 7.533, 5.95], [9.862, 5.696, 7.507], [6.436, 6.627, 3.476], [8.28, 0.648, 9.96], [9.172, 4.307, 10.165], [7.935, 0.193, 2.18], [5.545, 4.362, 4.146], [4.181, 2.699, 8.178], [5.604, 2.559, 6.088], [8.831, 8.526, 7.6], [8.822, 1.716, 5.978], [4.271, 7.44, 8.284], [9.845, 6.915, 5.201], [6.705, 3.538, 8.304], [0.89, 3.876, 1.571]], "Si": [[7.807, 7.784, 8.591], [0.985, 6.143, 8.238], [3.173, 0.954, 3.41], [4.297, 0.186, 0.664], [3.722, 6.451, 7.082], [6.459, 6.058, 6.642], [6.936, 5.23, 4.06], [0.193, 4.942, 0.56], [9.442, 5.465, 5.88], [3.616, 1.186, 8.319], [0.297, 8.306, 4.812], [4.93, 8.811, 8.781], [5.534, 2.786, 4.481], [0.164, 9.065, 7.79], [3.076, 8.414, 4.6], [1.746, 0.388, 5.914], [8.049, 2.864, 2.896], [5.367, 3.532, 7.423], [0.593, 2.361, 2.122], [8.165, 9.231, 3.217], [9.323, 7.705, 1.03], [9.914, 2.477, 5.047], [7.336, 1.0, 0.943], [5.937, 7.919, 4.339], [9.92, 0.241, 10.171]], "Sr": [[7.151, 0.192, 6.423], [9.343, 2.928, 8.061], [6.987, 4.836, 0.064]]}}, "run_times": ["a learned potential's quench at 7 K/ps in LAMMPS, 4 melts to a run, 4 runs (396 to 404 atoms): 3,288 to 3,338 s each on 4 vCPUs (Intel Xeon).", "a learned potential's quench of 6 small cells in LAMMPS (77 atoms): 180 s on 4 vCPUs (Intel Xeon).", "r²SCAN relaxation, 6 runs (77 to 82 atoms): 15 to 201 s each on 16 vCPUs (AMD EPYC, Intel Xeon).", "r²SCAN single point, 6 runs (77 to 82 atoms): 6 to 22 s each on 16 vCPUs (AMD EPYC, Intel Xeon).", "HSE06 single point, 6 runs (77 to 82 atoms): 11 to 36 s each on 16 vCPUs (AMD EPYC, Intel Xeon)."]}